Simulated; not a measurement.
{"series": "Wet etching by HO₂⁻, as an oxidant, with 3 further water molecules: A bond on an edge of a ten-atom cage cut from silicon and capped with H, as on a (100) face", "what_changes": "the centre's groups", "about": "These values are gathered from the members' own records, and the series may have further members that aren't given here. A pair of members is compared in the methods that have both. The methods disagree on it if two put it in opposite orders, each by more than any stated margin, and it's otherwise too close to tell if one is within that margin. Signs are counted likewise. A percentage is null where the mean size is within the margin. Agreement between methods doesn't show that they're right.", "quantities": [{"quantity": "the free-energy barrier at 25 °C, in kJ/mol, as the largest rise from the separate reactants, their complex or an intermediate", "methods_and_checks": ["Each cluster is a free molecule, whose name gives the bond that breaks after a dash, or as atoms 1 and 2 of its SMILES, and one step's rate isn't a film's etch rate. The functionals' values are def2-TZVPD single points by PySCF 2.15.1, in SMD water unless another continuum is named, on B3LYP-D4's structures, which a learned potential proposed, and with B3LYP-D4's vibrations. Any CCSD(T) is Psi4 1.11's DLPNO, with MP2's correction to the basis limit and ωB97M-V's solvation. The separate reactants are the cluster alone, and the etchant with its waters, each at 1 mol/L but for water, which is pure. Every method's barrier is along the path whose top is the lowest found by ωB97M-V, though it may start from a minimum beside that path, and every method's highest free energy is on that same path, which needn't be the lowest by the other methods. These calculations missed their check against measurements. ωB97M-V's barriers are 13 kJ/mol (17%) off on average for molecules in water, and order 49 of 53 clearly different pairs rightly, but its differences are about as far off as the measured ones are large. Against films' etch rates it's 27 kJ/mol (30%) off for Si, Ge and their compounds, and 44 (54%) too low for metals' oxides. It orders only 24 of 35 clear pairs of films rightly, and wrongly makes nitride faster than silica in dilute HF, and Ge slower than Si in H₂O₂.", "In our oxidations by peroxides, ωB97M-V is on average 14 kJ/mol (about 12% of the barrier) above CCSD(T) at 100 highest saddles whose O–O is over 1.7 Å, by up to 49, but on average level with it at 292 shorter ones. So a barrier with a long O–O is probably too high, and its choice between two mechanisms with unlike O–O lengths is unreliable.", "The products' complex is the lowest oxidised form that was found, which may lie further steps beyond the last saddle."], "members": [{"member": "SiH₂–Si on an edge of a ten-atom cage cut from silicon and capped with H, as on a (100) face", "note": "Oxidation in several steps.", "ωB97M-V": 58.3, "PBE0-D3(BJ)": 53.6, "r²SCAN-D4": 43.9, "LC-ωPBE-D3(BJ)": 86.8, "ωB97M-V in C-PCM": 51.8}, {"member": "SiHF–Si on an edge of a ten-atom cage cut from silicon and capped with H, as on a (100) face", "note": "Oxidation in several steps. Its record lists a doubt.", "ωB97M-V": 35.7, "PBE0-D3(BJ)": 39.5, "r²SCAN-D4": 34.0, "LC-ωPBE-D3(BJ)": 47.2, "ωB97M-V in C-PCM": 40.9}, {"member": "Si(OH)₂–Si on an edge of a ten-atom cage cut from silicon and capped with H, as on a (100) face", "note": "Oxidation in several steps.", "ωB97M-V": 32.8, "PBE0-D3(BJ)": 41.8, "r²SCAN-D4": 35.8, "LC-ωPBE-D3(BJ)": 49.2, "ωB97M-V in C-PCM": 35.3}, {"member": "Si(OH)F–Si on an edge of a ten-atom cage cut from silicon and capped with H, as on a (100) face", "note": "Oxidation in several steps. Its record lists a doubt.", "ωB97M-V": 36.9, "PBE0-D3(BJ)": 45.7, "r²SCAN-D4": 37.9, "LC-ωPBE-D3(BJ)": 38.3, "ωB97M-V in C-PCM": 40.4}, {"member": "SiF₂–Si on an edge of a ten-atom cage cut from silicon and capped with H, as on a (100) face", "note": "Oxidation in several steps. Its record lists a doubt.", "ωB97M-V": 39.2, "PBE0-D3(BJ)": 49.2, "r²SCAN-D4": 38.2, "LC-ωPBE-D3(BJ)": 46.5, "ωB97M-V in C-PCM": 40.9}], "agreement": {"margin": 4.0, "all methods": {"on_each_member's_sign": {"agree": 5, "disagree": 0}, "on_each_pair's_order": {"agree": 4, "disagree": 2, "too_close_to_tell": 4}}, "PBE0-D3(BJ) against ωB97M-V": {"on_each_member's_sign": {"agree": 5, "disagree": 0}, "on_each_pair's_order": {"agree": 5, "disagree": 0, "too_close_to_tell": 5}, "mean_difference": 5.38, "mean_absolute_difference_as_percent_of_the_mean_size": 17.9, "mean_absolute_difference_in_changes_between_members_as_percent_of_their_mean_size": 63.5}, "r²SCAN-D4 against ωB97M-V": {"on_each_member's_sign": {"agree": 5, "disagree": 0}, "on_each_pair's_order": {"agree": 4, "disagree": 0, "too_close_to_tell": 6}, "mean_difference": -2.62, "mean_absolute_difference_as_percent_of_the_mean_size": 10.4, "mean_absolute_difference_in_changes_between_members_as_percent_of_their_mean_size": 68.8}, "LC-ωPBE-D3(BJ) against ωB97M-V": {"on_each_member's_sign": {"agree": 5, "disagree": 0}, "on_each_pair's_order": {"agree": 4, "disagree": 1, "too_close_to_tell": 5}, "mean_difference": 13.0, "mean_absolute_difference_as_percent_of_the_mean_size": 32.1, "mean_absolute_difference_in_changes_between_members_as_percent_of_their_mean_size": 116.1}, "ωB97M-V in C-PCM against ωB97M-V": {"on_each_member's_sign": {"agree": 5, "disagree": 0}, "on_each_pair's_order": {"agree": 6, "disagree": 0, "too_close_to_tell": 4}, "mean_difference": 1.28, "mean_absolute_difference_as_percent_of_the_mean_size": 9.6, "mean_absolute_difference_in_changes_between_members_as_percent_of_their_mean_size": 46.2}}}, {"quantity": "the path's highest free energy above the separate reactants at 25 °C, in kJ/mol", "methods_and_checks": ["Each cluster is a free molecule, whose name gives the bond that breaks after a dash, or as atoms 1 and 2 of its SMILES, and one step's rate isn't a film's etch rate. The functionals' values are def2-TZVPD single points by PySCF 2.15.1, in SMD water unless another continuum is named, on B3LYP-D4's structures, which a learned potential proposed, and with B3LYP-D4's vibrations. Any CCSD(T) is Psi4 1.11's DLPNO, with MP2's correction to the basis limit and ωB97M-V's solvation. The separate reactants are the cluster alone, and the etchant with its waters, each at 1 mol/L but for water, which is pure. Every method's barrier is along the path whose top is the lowest found by ωB97M-V, though it may start from a minimum beside that path, and every method's highest free energy is on that same path, which needn't be the lowest by the other methods. These calculations missed their check against measurements. ωB97M-V's barriers are 13 kJ/mol (17%) off on average for molecules in water, and order 49 of 53 clearly different pairs rightly, but its differences are about as far off as the measured ones are large. Against films' etch rates it's 27 kJ/mol (30%) off for Si, Ge and their compounds, and 44 (54%) too low for metals' oxides. It orders only 24 of 35 clear pairs of films rightly, and wrongly makes nitride faster than silica in dilute HF, and Ge slower than Si in H₂O₂.", "In our oxidations by peroxides, ωB97M-V is on average 14 kJ/mol (about 12% of the barrier) above CCSD(T) at 100 highest saddles whose O–O is over 1.7 Å, by up to 49, but on average level with it at 292 shorter ones. So a barrier with a long O–O is probably too high, and its choice between two mechanisms with unlike O–O lengths is unreliable.", "The products' complex is the lowest oxidised form that was found, which may lie further steps beyond the last saddle."], "members": [{"member": "SiH₂–Si on an edge of a ten-atom cage cut from silicon and capped with H, as on a (100) face", "ωB97M-V": 58.3, "PBE0-D3(BJ)": 53.6, "r²SCAN-D4": 43.9, "LC-ωPBE-D3(BJ)": 86.8, "ωB97M-V in C-PCM": 51.8}, {"member": "SiHF–Si on an edge of a ten-atom cage cut from silicon and capped with H, as on a (100) face", "ωB97M-V": 35.7, "PBE0-D3(BJ)": 39.5, "r²SCAN-D4": 34.0, "LC-ωPBE-D3(BJ)": 40.3, "ωB97M-V in C-PCM": 40.9}, {"member": "Si(OH)₂–Si on an edge of a ten-atom cage cut from silicon and capped with H, as on a (100) face", "ωB97M-V": 28.3, "PBE0-D3(BJ)": 32.3, "r²SCAN-D4": 22.6, "LC-ωPBE-D3(BJ)": 49.2, "ωB97M-V in C-PCM": 25.8}, {"member": "Si(OH)F–Si on an edge of a ten-atom cage cut from silicon and capped with H, as on a (100) face", "ωB97M-V": 27.8, "PBE0-D3(BJ)": 32.4, "r²SCAN-D4": 21.6, "LC-ωPBE-D3(BJ)": 34.3, "ωB97M-V in C-PCM": 25.4}, {"member": "SiF₂–Si on an edge of a ten-atom cage cut from silicon and capped with H, as on a (100) face", "ωB97M-V": 39.2, "PBE0-D3(BJ)": 49.2, "r²SCAN-D4": 38.2, "LC-ωPBE-D3(BJ)": 46.5, "ωB97M-V in C-PCM": 40.9}], "agreement": {"margin": 4.0, "all methods": {"on_each_member's_sign": {"agree": 5, "disagree": 0}, "on_each_pair's_order": {"agree": 6, "disagree": 1, "too_close_to_tell": 3}}, "PBE0-D3(BJ) against ωB97M-V": {"on_each_member's_sign": {"agree": 5, "disagree": 0}, "on_each_pair's_order": {"agree": 8, "disagree": 0, "too_close_to_tell": 2}, "mean_difference": 3.54, "mean_absolute_difference_as_percent_of_the_mean_size": 14.3, "mean_absolute_difference_in_changes_between_members_as_percent_of_their_mean_size": 42.0}, "r²SCAN-D4 against ωB97M-V": {"on_each_member's_sign": {"agree": 5, "disagree": 0}, "on_each_pair's_order": {"agree": 8, "disagree": 0, "too_close_to_tell": 2}, "mean_difference": -5.8, "mean_absolute_difference_as_percent_of_the_mean_size": 15.3, "mean_absolute_difference_in_changes_between_members_as_percent_of_their_mean_size": 43.5}, "LC-ωPBE-D3(BJ) against ωB97M-V": {"on_each_member's_sign": {"agree": 5, "disagree": 0}, "on_each_pair's_order": {"agree": 6, "disagree": 1, "too_close_to_tell": 3}, "mean_difference": 13.6, "mean_absolute_difference_as_percent_of_the_mean_size": 35.8, "mean_absolute_difference_in_changes_between_members_as_percent_of_their_mean_size": 86.5}, "ωB97M-V in C-PCM against ωB97M-V": {"on_each_member's_sign": {"agree": 5, "disagree": 0}, "on_each_pair's_order": {"agree": 8, "disagree": 0, "too_close_to_tell": 2}, "mean_difference": -0.9, "mean_absolute_difference_as_percent_of_the_mean_size": 9.7, "mean_absolute_difference_in_changes_between_members_as_percent_of_their_mean_size": 38.4}}}]}